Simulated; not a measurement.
{"property": "nucleation of a metal on a surface: a small cluster", "metal": "Ta", "atoms": 2, "substrate": "TiN(111), with a full layer of NH in the places of the next N", "series": ["Ta clusters on TiN(111), with a full layer of NH in the places of the next N, by the number of atoms", "Clusters of 2 atoms on TiN(111), with a full layer of NH in the places of the next N, by the metal", "Clusters of 2 Ta atoms, by the substrate"], "slab": "The slab was cut from the bulk crystal, with 7 atomic layers, of which 4 are Ti. The lowest 3 are held at the bulk's places. A held layer of O covers its back. Its cell has 120 atoms. The full, ordered layer is an idealised ending.", "method": "Plane-wave PAW DFT, with a dipole correction, a 3×3 k-mesh and 0.15 eV of Gaussian smearing, from which the energies are extrapolated to none. r²SCAN+rVV10 (cutoff 570 eV) chose the structures. RPBE (510 eV) and PBEsol (510 eV) relaxed those again wherever they give a value, with no wider search. All are on r²SCAN+rVV10's lattice. In the DFT code each final energy had a search for lower electronic states with collinear spins, which doesn't try every magnetic order. There is no spin–orbit, zero-point or thermal term, and no vibrations were calculated. The free atom is in each method's lowest state, which needn't be the real atom's.", "search": "The learned potentials PET-MAD-S v1.6.0 and PET-OMat-S v1.0.0 (with D3) and a third one relaxed 486 random, grown and altered starts, some of them as deep as the lone adatom, and any that split or came within 4.3 Å of its periodic image was dropped. r²SCAN+rVV10 at 450 eV on a 2×2 k-mesh shifted off Γ began to relax 17 of their low structures, and went on with 5, of which 3 had the full settings. A potential also chose some of the relaxations' steps, but every structure here ends on DFT's own forces (at most 0.06 eV/Å, or 0.08 in the other relaxed methods).", "definitions": "On the learned potentials most of this metal's clusters break bonds of this surface, so flat and heaped ones aren't compared. The energies are of the lowest structure that was met by relaxing clusters onto the surface, and include any reaction, so the binding against free atoms is only a lower bound. A positive binding is a gain.", "known_errors": "This method missed our own marks against measurements. In r²SCAN+rVV10, dimers' binding on metals had a median error of 47% (0.09 eV; always guessing the measured median gives 34%), too strong in 6 of 14, with the right sign in 10 of 11 changes over 0.1 eV. Lone atoms' binding, nearly all on metals, had a median error of 26% (0.53 eV; always guessing the measured median gives 15%), too strong in 21 of 26, with the right sign in 48 of 62 changes over 0.1 eV. Whether the flat cluster of six is the lower gave the observed wetting in 50 of 59 pairs, and wrongly said 'wets' in 9 and 'does not wet' in 0, while guessing that metals alone are wetted gets 50. No nitride, silica or passivated face was among these. A search of twice the effort from another seed, on 5 random pairs of this sort, ended over 0.1 eV lower for 3 of 10 structures and as much higher for 1 (by at most 0.6 eV, or 4% of that one's binding against free atoms).", "doubts": ["Some of these results are doubtful; see the notes after them."], "energies_eV": {"binding per atom, against lone adatoms": {"r²SCAN+rVV10": 0.07, "RPBE": 0.07, "PBEsol": 0.27}, "energy per atom over the bulk metal": {"r²SCAN+rVV10": -0.12, "RPBE": -0.15, "PBEsol": -0.15}, "binding per atom, against free atoms": {"r²SCAN+rVV10": 8.42, "RPBE": 7.62, "PBEsol": 9.08}}, "agreement_on_the_sign": {"binding per atom, against lone adatoms": "all 3 methods agree"}, "structures_in_r²SCAN+rVV10": {"surface_cell_ang": [[10.35, 0.0], [-5.17, 8.96]], "lowest": {"shape": "a line", "distances_between_neighbours_ang": [3.01], "each_atom's_nearest_in_the_slab_ang": ["H 1.82, N 1.89, N 1.95, H 2.03, N 2.09", "H 1.82, H 1.92, N 1.97, N 1.99, N 2.04"], "heights_over_the_clean_slab's_highest_atom_but_H_ang": [1.16, 1.19], "slab_bonds_parted": {"H–N": 3}, "largest_move_of_a_slab_atom_but_H_ang": 0.23, "bader_charge_e": 4.41, "atoms'_Hirshfeld_moments_muB": [0.0, 0.0], "moment_of_the_cell_muB": 0.0, "work_function_eV": 3.95, "binding_within_the_cluster_lifted_off_and_frozen_eV": 2.03, "binding_of_that_frozen_cluster_to_the_slab_eV": 14.82, "distance_to_its_periodic_image_ang": 7.8, "atoms_from_its_middle_ang": ["Ta -0.07 -1.50 -0.02", "Ta 0.07 1.50 0.02"], "nearest_slab_atoms_ang": ["H 0.49 2.35 1.57", "H -0.27 -2.37 1.57", "N -1.63 -1.44 -1.06", "H -0.26 0.07 1.26", "N 0.86 -2.85 -1.07", "N -1.65 1.61 -0.95", "N 0.94 0.04 -1.00", "N 0.92 3.07 -0.99", "H -2.44 1.60 -0.29", "H 1.29 3.73 -0.29", "Ti 1.77 1.53 -2.23", "Ti -0.84 -2.96 -2.32", "Ti 1.79 -1.35 -2.24", "Ti -0.83 0.09 -2.35", "Ti -0.84 3.15 -2.26", "H -1.62 -4.33 -0.16"]}}, "lone_adatom": {"binding_against_the_free_atom_eV": {"r²SCAN+rVV10": 8.35, "RPBE": 7.55, "PBEsol": 8.81}, "in_r²SCAN+rVV10": {"each_atom's_nearest_in_the_slab_ang": ["H 1.82, H 1.85, N 1.92, N 1.92, N 2.15"], "heights_over_the_clean_slab's_highest_atom_but_H_ang": [1.18], "slab_bonds_parted": {"H–N": 2}, "largest_move_of_a_slab_atom_but_H_ang": 0.15, "bader_charge_e": 2.34, "atoms'_Hirshfeld_moments_muB": [0.0], "moment_of_the_cell_muB": 0.0, "work_function_eV": 4.09}}, "free_atom's_unpaired_electrons": {"r²SCAN+rVV10": 3.0, "RPBE": 3.0, "PBEsol": 3.0}, "bulk_metal_cohesive_energy_eV": {"r²SCAN+rVV10": 8.3, "RPBE": 7.48, "PBEsol": 8.93}, "clean_slab_in_r²SCAN+rVV10": {"work_function_eV": 2.51}, "notes_on_the_results": {"doubts": ["On the learned potentials, bonds of the slab parted under 72% of the clusters of four that were let down on it. Such structures are many, so a lower one may well have been missed, for the lone adatom too."]}, "run_times": ["relaxations with a learned potential, and not DFT, 3 runs (121 to 122 atoms): 9 to 17 s each on one shared H100.", "search for a cluster's structures on the learned potential PET-MAD-S v1.6.0, 2 runs (121 to 122 atoms): 625 to 998 s each on 8 vCPUs (AMD EPYC).", "search for a cluster's structures on the learned potential PET-OMat-S v1.0.0, 2 runs (121 to 122 atoms): 415 to 682 s each on 8 vCPUs (AMD EPYC).", "r²SCAN+rVV10 points of a first look at a cluster, in the DFT code, 8 runs (121 to 122 atoms): 84 to 268 s each on 8 vCPUs (AMD EPYC, AMD EPYC 9755, Intel Xeon).", "r²SCAN+rVV10 points of a first look at a cluster (first steps chosen on PET-MAD-S v1.6.0, corrected to them), in the DFT code, 4 runs (121 to 122 atoms): 97 to 208 s each on 8 vCPUs (AMD EPYC, AMD EPYC 9755, Intel Xeon).", "r²SCAN+rVV10 points of a first look at a cluster (first steps chosen on PET-OMat-S v1.0.0, corrected to them), in the DFT code, 5 runs (121 to 122 atoms): 178 to 300 s each on 8 vCPUs (Intel Xeon).", "r²SCAN+rVV10 points that relax a cluster (first steps chosen on PET-OMat-S v1.0.0, corrected to them), in the DFT code, 2 runs (122 atoms): 104 to 128 s each on 8 vCPUs (Intel Xeon).", "r²SCAN+rVV10 points that relax a cluster (first steps chosen on PET-MAD-S v1.6.0, corrected to them), in the DFT code, 3 runs (121 to 122 atoms): 107 to 390 s each on 8 vCPUs (AMD EPYC, AMD EPYC 9755).", "r²SCAN+rVV10 points that relax a cluster, with the search for lower states (first steps chosen on PET-OMat-S v1.0.0, corrected to them), in the DFT code, 2 runs (122 atoms): 1,897 to 6,142 s each on 32 vCPUs (Intel Xeon).", "r²SCAN+rVV10 points that relax a cluster, with the search for lower states, in the DFT code (122 atoms): 1,074 s on 32 vCPUs (AMD EPYC 9755).", "search for a cluster's structures at the lone adatom's depth, on the learned potential PET-MAD-S v1.6.0, 3 runs (122 atoms): 96 to 217 s each on 16 vCPUs (AMD EPYC).", "search for a cluster's structures at the lone adatom's depth, on the learned potential PET-OMat-S v1.0.0, 3 runs (122 atoms): 91 to 177 s each on 16 vCPUs (AMD EPYC).", "r²SCAN+rVV10 points of a first look at a cluster (first steps chosen on PET-MAD-S v1.6.0, corrected to them), in the DFT code, 3 runs (122 atoms): 31 to 44 s each on one H100.", "r²SCAN+rVV10 points of a first look at a cluster (first steps chosen on PET-OMat-S v1.0.0, corrected to them), in the DFT code, 3 runs (122 atoms): 17 to 22 s each on one H100.", "r²SCAN+rVV10 points that relax a cluster, with the search for lower states (first steps chosen on PET-OMat-S v1.0.0, corrected to them), in the DFT code (122 atoms): 65 s on one H100.", "RPBE points that relax a cluster, with the search for lower states (first steps chosen on PET-OMat-S v1.0.0, corrected to them), in the DFT code (122 atoms): 31 s on one H100.", "PBEsol points that relax a cluster, with the search for lower states (first steps chosen on PET-OMat-S v1.0.0, corrected to them), in the DFT code (122 atoms): 41 s on one H100.", "r²SCAN+rVV10 single points of a cluster lifted off its slab, with the search for lower states, in the DFT code (2 atoms): 20 s on one H100.", "r²SCAN+rVV10 relaxation of a clean slab (120 atoms): 692 s on 16 vCPUs (AMD EPYC).", "test of whether clusters break a slab's bonds, on the learned potential PET-MAD-S v1.6.0 (124 atoms): 291 s on 4 vCPUs (Intel Xeon).", "test of whether clusters break a slab's bonds, on the learned potential PET-OMat-S v1.0.0 (124 atoms): 210 s on 4 vCPUs (Intel Xeon).", "drawing of a cluster's random starts, 5 runs (121 to 123 atoms): 1 to 3 s each on 4 vCPUs (AMD EPYC, Intel Xeon).", "r²SCAN+rVV10 points that relax a cluster, with the search for lower states (first steps chosen on PET-MAD-S v1.6.0, corrected to them), in the DFT code, 2 runs (121 atoms): 627 to 645 s each on 32 vCPUs (AMD EPYC).", "RPBE relaxation of a clean slab, 2 runs (120 atoms): 38 to 334 s each on 16 vCPUs (AMD EPYC).", "RPBE points that relax a cluster, with the search for lower states (first steps chosen on PET-MAD-S v1.6.0, corrected to them), in the DFT code, 2 runs (121 atoms): 261 to 356 s each on 32 vCPUs (Intel Xeon).", "PBEsol relaxation of a clean slab, 2 runs (120 atoms): 32 to 488 s each on 16 vCPUs (AMD EPYC).", "PBEsol points that relax a cluster, with the search for lower states (first steps chosen on PET-MAD-S v1.6.0, corrected to them), in the DFT code, 2 runs (121 atoms): 251 to 271 s each on 32 vCPUs (AMD EPYC).", "r²SCAN+rVV10 points of a first look at a cluster, in the DFT code, 3 runs (121 atoms): 169 to 335 s each on 16 vCPUs (AMD EPYC, Intel Xeon).", "r²SCAN+rVV10 points of a first look at a cluster (first steps chosen on PET-MAD-S v1.6.0, corrected to them), in the DFT code, 2 runs (121 atoms): 143 to 205 s each on 16 vCPUs (AMD EPYC).", "r²SCAN+rVV10 points of a first look at a cluster (first steps chosen on PET-OMat-S v1.0.0, corrected to them), in the DFT code (121 atoms): 200 s on 16 vCPUs (AMD EPYC).", "r²SCAN+rVV10 single point of a clean slab, with the search for lower states, in the DFT code (120 atoms): 628 s on 16 vCPUs (AMD EPYC).", "r²SCAN+rVV10 states of a free atom in the DFT code (1 atoms): 64 s on 8 vCPUs (AMD EPYC).", "r²SCAN+rVV10 relaxation of a bulk metal in the DFT code (1 atoms): 18 s on 8 vCPUs (AMD EPYC).", "RPBE single point of a clean slab, with the search for lower states, in the DFT code (120 atoms): 284 s on 16 vCPUs (AMD EPYC).", "RPBE states of a free atom in the DFT code (1 atoms): 22 s on 8 vCPUs (AMD EPYC).", "RPBE relaxation of a bulk metal in the DFT code (1 atoms): 14 s on 8 vCPUs (AMD EPYC).", "PBEsol single point of a clean slab, with the search for lower states, in the DFT code (120 atoms): 279 s on 16 vCPUs (AMD EPYC).", "PBEsol states of a free atom in the DFT code (1 atoms): 22 s on 8 vCPUs (AMD EPYC).", "PBEsol relaxation of a bulk metal in the DFT code (1 atoms): 12 s on 8 vCPUs (AMD EPYC)."]}